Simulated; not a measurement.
{"series": "Adsorption of the compounds MCl5 on Mo(110), with half a layer of O in threefold hollows (2×1)", "what_changes": "the central atom M", "about": "These values are gathered from the members' own records, and the series may have further members that aren't given here. A pair of members is compared in the methods that have both. The methods disagree on it if two put it in opposite orders, each by more than any stated margin, and it's otherwise too close to tell if one is within that margin. Signs are counted likewise. A percentage is null where the mean size is within the margin. Agreement between methods doesn't show that they're right.", "quantities": [{"quantity": "adsorption energy, in eV", "methods_and_checks": ["Plane-wave PAW DFT, with one adsorbate in a periodic slab's cell. A learned potential proposed the poses, r²SCAN+rVV10 relaxed the best, and the other functionals took its lowest structure, which they relaxed again on metals and left as it was elsewhere, so another form may be lower in them. Each value is for the lowest structure found in which the adsorbate stays whole, counted from the clean slab and the free adsorbate, and is negative for binding. A member that reacted in every start, or in effect in its lowest structure, is missing. Reactions weren't searched for and no barrier was calculated, so a member with no remark on a lower product may be only metastable too. Members can also differ in their cell, as each one's coverage shows, and unlike surfaces in their slab's thickness and in how fully they're ended."], "members": [{"member": "MoCl5", "note": "0.9 per nm²; Cl bonded to the surface's Mo at 2.53 Å, with 1 Mo–Cl bond much stretched; the search also met a lower product of a reaction, at -4.39 eV in r²SCAN+rVV10; its class is unchecked against measurements; its own record has a doubt", "r²SCAN+rVV10": -2.51, "rev-vdW-DF2": -1.96}, {"member": "TaCl5", "note": "0.9 per nm²; Ta bonded to the surface's O at 1.96 Å; the search also met a lower product of a reaction, at -3.44 eV in r²SCAN+rVV10; its class is unchecked against measurements", "r²SCAN+rVV10": -2.13, "rev-vdW-DF2": -1.77}, {"member": "WCl5", "note": "0.9 per nm²; W bonded to the surface's O at 2.00 Å, with 1 W–Cl bond much stretched; the search also met a lower product of a reaction, at -3.68 eV in r²SCAN+rVV10; its class is unchecked against measurements; its own record has a doubt", "r²SCAN+rVV10": -2.54}], "agreement": {"margin": 0.05, "rev-vdW-DF2 against r²SCAN+rVV10": {"on_each_member's_sign": {"agree": 2, "disagree": 0}, "on_each_pair's_order": {"agree": 1, "disagree": 0}, "mean_difference": 0.455, "mean_absolute_difference_as_percent_of_the_mean_size": 19.6, "mean_absolute_difference_in_changes_between_members_as_percent_of_their_mean_size": 50.0}}}]}